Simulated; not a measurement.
{"material": "HfO2 with La on 12.5% of the cation sites and compensating vacancies on 3.12% of the O sites, as a (111) film at -2% biaxial strain", "wanted": "its permittivity, stiffness and piezoelectric constants", "series": ["HfO2 with 2n La on cation sites and n anion vacancies, in a cell of 32 formula units, as a (111) film at -2% strain: the number n changes", "Fluorite oxides with 4 La on cation sites and 2 anion vacancies, in a cell of 32 formula units, as a (111) film at -2% strain: the host changes", "HfO2 with 4 X on cation sites and 2 anion vacancies, in a cell of 32 formula units, as a (111) film at -2% strain: the element X changes", "HfO2 with 4 La on cation sites and 2 anion vacancies, in a cell of 32 formula units, as a (111) film: the strain changes"], "method": "Plane-wave PAW DFT, at 0 K, in a neutral periodic cell of 32 formula units, Hf28La4O62, with a smooth cutoff centred at 570 eV. Structures were searched with the learned potential PET-MAD, and relaxed on the forces of r²SCAN+rVV10. The cations are in one fixed quasi-random arrangement. Vacancies and guest anions are on the lowest sites that a search of each stress-free phase found. The search for the tetragonal phase leans against forms in which Hf and Zr lose their eighth bond, so such a form can lie lower. The film is a bulk cell with no surfaces, whose plane is held at this strain from the same composition's stress-free polar phase (positive is tensile). It can stretch and shear out of that plane. The other phases are clamped to that plane, each in the lowest of the orientations that fit it best. One that wasn't found may last in an orientation that fits less well.", "phases": {"polar orthorhombic (Pca2₁)": {"not_found": "It distorted past our own limits for counting it as that phase, or changed its variant. It ended 0.35 Å rms from the pure polar phase, with 5 atoms over 0.7 Å from its sites, and 31% of the way to the antipolar phase."}, "tetragonal (P4₂/nmc)": {"not_found": "It distorted past our own limits for counting it as that phase. It ended 0.45 Å rms from the pure cubic phase, with 12 atoms over 0.7 Å from its sites, and 31% of the way to the antipolar phase."}, "monoclinic (P2₁/c)": {"not_found": "It distorted past our own limits for counting it as that phase. It ended 0.44 Å rms from the pure monoclinic phase, with 9 atoms over 0.7 Å from its sites, and 41% of the way to the polar phase."}}, "run_times": ["one phase's search with PET-MAD, and its r²SCAN+rVV10 relaxations, 3 runs (94 atoms): 1,418 to 2,703 s each on 4 vCPUs (AMD EPYC).", "one phase's search with PET-MAD, and its r²SCAN+rVV10 relaxations, 3 runs (94 atoms): 2,529 to 3,217 s each on 8 vCPUs (AMD EPYC).", "one phase's r²SCAN+rVV10 relaxations in the DFT code as a clamped film, with starts and steps from PET-MAD, 3 runs (94 atoms): 167 to 1,363 s each on 8 vCPUs (AMD EPYC, Intel Xeon)."]}